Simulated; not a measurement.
{"material": "I4₁/amd Sn(110) on P-3m1 SnS₂(0001)", "family": "metals on semiconductors and insulators", "design": {"substrate": "SnS2", "film": "Sn", "fit": 1}, "method": "One abrupt interface between two stoichiometric slabs in vacuum, at 0 K, with the film strained to the substrate. Indices are on the axes of each space group's standard setting. Each crystal was relaxed beforehand in r²SCAN+rVV10 in VASP. The learned potential PET-MAD ranked its faces and endings, and with D3 chose the arrangement, and but for magnetic metals and some other magnets set the film's thinning and inner displacements and each slab's far face, which DFT holds as they are. r²SCAN+rVV10 in our DFT code (PAW, 480 eV, dipole correction) relaxed up to 6 Å on each side of the interface, and the same atoms of each slab alone, for up to three pairs of endings. The values are those of the pair with the highest work of separation less the cost of its two cuts, which is the potential's less what the bare slabs gain in DFT. Band edges are those of the unstrained bulk crystals in HSE06, plus any spin–orbit shift from r²SCAN in VASP, lined up by the atoms' potentials in each slab's middle, and followed to the interface along any field there.", "check_against_measurements": {"summary": "The barriers were compared with published measurements on 249 pairs, whatever face was measured and with a pair's two barriers related by its measured gap, and were 0.45 eV off for electrons and 0.53 for holes (root mean square), with the largest misses on wide gaps. Their differences between two substrates under one metal beat predicting none, though for electrons only narrowly without the gaps of over 5 eV, but those between two metals on one substrate didn't: they were 0.44 eV off against 0.38, though 70% of those measured at 0.2 eV or more had the right sign. The works were compared with those of 62 pairs, mostly from liquid drops on ceramics or glass and then raised by 28% (the median by which the solid metals' calculated surface energies exceed their liquids' measured surface tensions), and were 0.76 J/m² too high on average, most of all on nitrides, SiC and diamond, and their differences were worse than predicting none (1.04 against 0.54 J/m²). The dipole is unchecked. Where two metals' barriers were calculated to differ by 0.65 eV or more, the measured difference was typically a third of that, so a ranking of metals is the calculation's, and may not hold in real contacts. The 25 electron barriers that were calculated at 0.6 eV or less, with 1.5 eV or more for holes, were 0.5 eV too low on average. About a fifth of the library was added after this comparison: most of its magnets, ordered alloys and semimetals, every crystal of over 24 atoms, and those with Pr, Nd or a noble gas. Eleven electron barriers with those metals, seven of them Cr's, were then 0.77 eV off, or 0.43 without Cr on BN, which was 2.2 eV too low. Three more were stopped unfinished.", "properties": {"electron barrier": {"bar": "missed, with an error in a change of substrate of 0.63 eV, against a bar of 0.40 and 1.31 for predicting no change", "least_change_taken_as_resolved": "0.65 eV"}, "hole barrier": {"bar": "missed, with an error in a change of substrate of 0.80 eV, against a bar of 0.40 and 1.71 for predicting no change", "least_change_taken_as_resolved": "0.8 eV"}}, "failed": {"a barrier's change between two metals on one substrate": "an error of 0.44 eV, against a bar of 0.40 and 0.38 for predicting no change", "work of separation": "an error in a change of 1.04 J/m², against a bar of 0.45 and 0.54 for predicting no change"}}, "known_limit": "Against measurements of liquid metals on crystals with a gap, this method's works of separation did worse than predicting no change. They are those of ideal, clean faces, and can be many times the measured ones, above all on diamond, SiC and nitrides.", "warnings": ["Nothing tests how far the two crystals would react in time, or whether this interface could be grown. Other faces, endings or oxygen contents can give very different values."], "caution": "Some of these results are doubtful; see the notes after them.", "substrate": {"formula": "SnS2", "space_group": "P-3m1", "lattice_lengths_A": [3.664, 3.664, 5.928], "face": "(0001)", "cells_in_the_ending": 1, "outer_planes_before_relaxing": "S, Sn at 1.5 Å, S at 2.9 Å", "on_the_relaxed_bare_face": "each element's outermost atom lies at a depth of 0.0 Å for S and 1.5 Å for Sn", "hse06_gap_eV": 2.28, "r2scan_rvv10_gap_without_spin_orbit_coupling_eV": 1.69, "spin_orbit_coupling_included": true, "bare_ionisation_energy_eV": 7.31, "bare_electron_affinity_eV": 5.03}, "film": {"formula": "Sn", "space_group": "I4_1/amd", "lattice_lengths_A": [5.836, 5.836, 3.185], "face": "(110)", "cells_in_the_ending": 1, "outer_planes_before_relaxing": "Sn, Sn at 2.1 Å", "note": "The lattice lengths are the unstrained crystal's, and the bare levels the strained film's.", "bare_work_function_eV": 4.56}, "fit": "8 cells of Sn(110) on 9 of SnS₂(0001), with [001] along [1-100], in 104.6 Å² and 156 atoms; the film is strained by −0.1% and −0.4% in the plane and +0.3% along its normal", "values": {"electron_barrier_eV": 0.25, "hole_barrier_eV": 2.03, "work_of_separation_J_per_m2": 0.33, "shortest_distance_across_A": 2.82, "interface_dipole_eV": -0.72}, "standard_errors": {"electron_barrier_eV": 0.2, "hole_barrier_eV": 0.2, "interface_dipole_eV": 0.2}, "definitions": {"electron_barrier_eV": "The substrate's conduction edge less the Fermi level.", "hole_barrier_eV": "The Fermi level less the substrate's valence edge.", "work_of_separation_J_per_m2": "The energy to part the interface into two relaxed slabs, with the film still strained.", "shortest_distance_across_A": "The shortest distance between an atom of the substrate and one of the film.", "interface_dipole_eV": "How far joining raises the film's levels against the substrate's, from where a common vacuum level puts them.", "standard_errors": "Rough allowances for tied endings, a field in a slab, charge in r²SCAN's bands or a semimetal's gap on the k-mesh. They aren't statistical, and leave out the method's own error."}, "search": ["the learned potential PET-MAD, with D3's dispersion, relaxed 32 placings, and has a work of separation of 0.43 J/m² for this one", "SnS₂ ends, before relaxing and in one cell of its face, in S, Sn at 1.5 Å, S at 2.9 Å", "Sn ends, before relaxing and in one cell of its face, in Sn, Sn at 2.1 Å"], "other_endings": [], "bonding": "shortest distance across 2.82 Å (Sn–S, the film's atom first); contacts within 1.17 times their covalent radii and 0.7 Å of both atoms' shortest: Sn–S 1.9 per nm² at 2.82–2.85 Å", "structure": {"cell_A": [[0.0, 6.346, 0.0], [-16.488, -3.173, 0.0], [0.0, 0.0, 48.0]], "symbols": "S Sn S S Sn S S Sn S S Sn S S Sn S S Sn S S Sn S S Sn S S Sn S S Sn S S Sn S S Sn S S Sn S S Sn S S Sn S S Sn S S Sn S S Sn S S Sn S S Sn S S Sn S S Sn S S Sn S S Sn S S Sn S S Sn S S Sn S S Sn S S Sn S S Sn S S Sn S S Sn S S Sn S S Sn S S Sn S S Sn S Sn Sn Sn Sn Sn Sn Sn Sn Sn Sn Sn Sn Sn Sn Sn Sn Sn Sn Sn Sn Sn Sn Sn Sn Sn Sn Sn Sn Sn Sn Sn Sn Sn Sn Sn Sn Sn Sn Sn Sn Sn Sn Sn Sn Sn Sn Sn Sn", "substrate_atoms": 108, "positions_from_the_learned_potential_A": [[-12.82, 1.06, 7.07], [-14.65, 0.0, 8.53], [-14.66, 2.12, 10.0], [-12.82, 1.06, 12.99], [-14.66, 0.0, 14.46], [-14.66, 2.12, 15.92], [-12.82, 1.06, 18.92], [-14.66, 0.0, 20.39], [-14.66, 2.12, 21.85], [-12.84, 1.05, 24.81], [-14.63, -0.02, 26.29], [-14.63, 2.12, 27.8], [-9.16, 1.06, 7.07], [-10.99, 0.0, 8.53], [-10.99, 2.12, 10.0], [-9.16, 1.06, 12.99], [-10.99, 0.0, 14.46], [-10.99, 2.12, 15.92], [-9.16, 1.06, 18.92], [-10.99, 0.0, 20.39], [-10.99, 2.12, 21.85], [-9.16, 1.05, 24.78], [-10.99, -0.0, 26.24], [-10.98, 2.11, 27.72], [-10.99, -2.11, 7.07], [-12.82, 3.18, 8.53], [-12.82, -1.05, 10.0], [-10.99, -2.12, 12.99], [-12.82, 3.17, 14.46], [-12.82, -1.06, 15.92], [-10.99, -2.12, 18.92], [-12.82, 3.17, 20.39], [-12.82, -1.06, 21.85], [-11.01, -2.1, 24.77], [-12.81, 3.18, 26.23], [-12.81, -1.07, 27.78], [-5.49, 1.06, 7.07], [-7.33, 0.0, 8.53], [-7.33, 2.12, 10.0], [-5.5, 1.06, 12.99], [-7.33, 0.0, 14.46], [-7.33, 2.12, 15.92], [-5.5, 1.06, 18.92], [-7.33, 0.0, 20.39], [-7.33, 2.12, 21.85], [-5.49, 1.05, 24.78], [-7.34, -0.02, 26.22], [-7.34, 2.12, 27.71], [-7.33, 4.23, 7.07], [-9.16, 3.18, 8.53], [-9.16, -1.05, 10.0], [-7.33, 4.23, 12.99], [-9.16, 3.17, 14.46], [-9.16, -1.06, 15.92], [-7.33, 4.23, 18.92], [-9.16, 3.17, 20.39], [-9.16, -1.06, 21.85], [-7.33, 4.23, 24.76], [-9.19, 3.19, 26.2], [-9.15, -1.06, 27.75], [-1.83, 1.06, 7.07], [-3.66, 0.0, 8.53], [-3.66, 2.12, 10.0], [-1.83, 1.06, 12.99], [-3.66, 0.0, 14.46], [-3.66, 2.12, 15.92], [-1.83, 1.06, 18.92], [-3.66, 0.0, 20.39], [-3.66, 2.12, 21.85], [-1.81, 1.04, 24.82], [-3.66, -0.03, 26.22], [-3.66, 2.11, 27.71], [-3.66, 4.23, 7.07], [-5.49, 3.18, 8.53], [-5.5, -1.05, 10.0], [-3.66, 4.23, 12.99], [-5.5, 3.17, 14.46], [-5.5, 5.29, 15.92], [-3.66, 4.23, 18.92], [-5.5, 3.17, 20.39], [-5.5, 5.29, 21.85], [-3.64, 4.21, 24.77], [-5.51, 3.18, 26.18], [-5.49, 5.28, 27.72], [-14.65, -2.11, 7.07], [-16.49, -3.17, 8.53], [-0.0, 2.12, 10.0], [-14.66, -2.12, 12.99], [0.0, 0.0, 14.46], [0.0, 2.12, 15.92], [-14.66, -2.12, 18.92], [0.0, 0.0, 20.39], [0.0, 2.12, 21.85], [-14.68, -2.12, 24.84], [-0.0, 6.34, 26.3], [-0.01, 2.12, 27.81], [-16.49, 1.06, 7.07], [-1.83, 3.18, 8.53], [-1.83, 5.29, 10.0], [0.0, 4.23, 12.99], [-1.83, 3.17, 14.46], [-1.83, 5.29, 15.92], [0.0, 4.23, 18.92], [-1.83, 3.17, 20.39], [-1.83, 5.29, 21.85], [-16.46, 1.06, 24.84], [-1.81, 3.18, 26.24], [-1.84, 5.28, 27.8], [-13.61, 0.26, 40.93], [-11.55, 1.05, 38.94], [-13.61, 1.86, 36.8], [-11.4, -0.98, 34.74], [-13.37, 0.33, 32.63], [-11.14, 0.42, 30.67], [-9.49, -1.32, 40.93], [-7.43, -0.53, 38.94], [-9.49, 0.27, 36.8], [-7.34, 3.86, 34.78], [-9.27, -1.27, 32.63], [-6.99, -1.19, 30.67], [-1.24, 1.85, 40.93], [-15.67, -0.53, 38.94], [-1.24, 3.44, 36.8], [-15.58, -2.48, 34.66], [-1.08, 1.95, 32.54], [-15.32, -1.16, 30.57], [-13.61, 3.44, 40.93], [-11.55, -2.12, 38.94], [-13.61, -1.31, 36.8], [-11.44, 2.19, 34.7], [-13.39, 3.5, 32.61], [-11.15, 3.63, 30.65], [-9.49, 1.85, 40.93], [-7.43, 2.64, 38.94], [-9.49, 3.44, 36.8], [-7.36, 0.7, 34.76], [-9.23, 1.93, 32.55], [-6.8, 1.97, 30.52], [-5.37, 0.26, 40.93], [-3.3, 1.05, 38.94], [-5.37, 1.86, 36.8], [-3.15, 5.39, 34.77], [-5.18, 0.26, 32.82], [-3.7, 1.86, 30.47], [-1.24, 5.02, 40.93], [-15.67, 2.64, 38.94], [-1.24, 0.27, 36.8], [-15.63, 0.69, 34.59], [-1.19, 5.17, 32.56], [-15.32, 2.0, 30.66], [-5.37, 3.44, 40.93], [-3.3, 4.23, 38.94], [-5.37, 5.03, 36.8], [-3.14, 2.22, 34.72], [-5.16, 3.53, 32.82], [-3.44, 5.03, 30.55]], "relaxed_positions_A": [[-12.82, 1.06, 7.07], [-14.65, 0.0, 8.53], [-14.66, 2.12, 10.0], [-12.82, 1.06, 12.99], [-14.66, 0.0, 14.46], [-14.66, 2.12, 15.92], [-12.82, 1.06, 18.92], [-14.66, 0.0, 20.39], [-14.66, 2.12, 21.85], [-12.84, 1.06, 24.86], [-14.63, -0.01, 26.36], [-14.61, 2.13, 27.86], [-9.16, 1.06, 7.07], [-10.99, 0.0, 8.53], [-10.99, 2.12, 10.0], [-9.16, 1.06, 12.99], [-10.99, 0.0, 14.46], [-10.99, 2.12, 15.92], [-9.16, 1.06, 18.92], [-10.99, 0.0, 20.39], [-10.99, 2.12, 21.85], [-9.15, 1.05, 24.81], [-10.98, 0.0, 26.3], [-10.95, 2.11, 27.78], [-10.99, -2.11, 7.07], [-12.82, 3.18, 8.53], [-12.82, -1.05, 10.0], [-10.99, -2.12, 12.99], [-12.82, 3.17, 14.46], [-12.82, -1.06, 15.92], [-10.99, -2.12, 18.92], [-12.82, 3.17, 20.39], [-12.82, -1.06, 21.85], [-11.01, -2.1, 24.82], [-12.81, 3.18, 26.31], [-12.81, -1.06, 27.85], [-5.49, 1.06, 7.07], [-7.33, 0.0, 8.53], [-7.33, 2.12, 10.0], [-5.5, 1.06, 12.99], [-7.33, 0.0, 14.46], [-7.33, 2.12, 15.92], [-5.5, 1.06, 18.92], [-7.33, 0.0, 20.39], [-7.33, 2.12, 21.85], [-5.49, 1.05, 24.79], [-7.33, -0.02, 26.25], [-7.32, 2.13, 27.74], [-7.33, 4.23, 7.07], [-9.16, 3.18, 8.53], [-9.16, -1.05, 10.0], [-7.33, 4.23, 12.99], [-9.16, 3.17, 14.46], [-9.16, -1.06, 15.92], [-7.33, 4.23, 18.92], [-9.16, 3.17, 20.39], [-9.16, -1.06, 21.85], [-7.34, 4.22, 24.77], [-9.17, 3.19, 26.25], [-9.13, -1.07, 27.8], [-1.83, 1.06, 7.07], [-3.66, 0.0, 8.53], [-3.66, 2.12, 10.0], [-1.83, 1.06, 12.99], [-3.66, 0.0, 14.46], [-3.66, 2.12, 15.92], [-1.83, 1.06, 18.92], [-3.66, 0.0, 20.39], [-3.66, 2.12, 21.85], [-1.79, 1.04, 24.84], [-3.64, -0.01, 26.24], [-3.67, 2.11, 27.72], [-3.66, 4.23, 7.07], [-5.49, 3.18, 8.53], [-5.5, -1.05, 10.0], [-3.66, 4.23, 12.99], [-5.5, 3.17, 14.46], [-5.5, 5.29, 15.92], [-3.66, 4.23, 18.92], [-5.5, 3.17, 20.39], [-5.5, 5.29, 21.85], [-3.62, 4.22, 24.78], [-5.49, 3.18, 26.19], [-5.48, 5.28, 27.73], [-14.65, -2.11, 7.07], [-16.49, -3.17, 8.53], [-0.0, 2.12, 10.0], [-14.66, -2.12, 12.99], [0.0, 0.0, 14.46], [0.0, 2.12, 15.92], [-14.66, -2.12, 18.92], [0.0, 0.0, 20.39], [0.0, 2.12, 21.85], [-14.67, -2.11, 24.89], [0.0, 6.35, 26.36], [-0.04, 2.14, 27.85], [-16.49, 1.06, 7.07], [-1.83, 3.18, 8.53], [-1.83, 5.29, 10.0], [0.0, 4.23, 12.99], [-1.83, 3.17, 14.46], [-1.83, 5.29, 15.92], [0.0, 4.23, 18.92], [-1.83, 3.17, 20.39], [-1.83, 5.29, 21.85], [-16.42, 1.07, 24.87], [-1.8, 3.19, 26.27], [-1.84, 5.28, 27.82], [-13.53, 0.16, 41.01], [-11.46, 0.95, 39.02], [-13.53, 1.76, 36.88], [-11.35, -0.86, 34.78], [-13.4, 0.25, 32.69], [-11.2, 0.41, 30.69], [-9.4, -1.42, 41.01], [-7.34, -0.63, 39.02], [-9.4, 0.17, 36.88], [-7.38, 4.1, 34.84], [-9.24, -1.34, 32.54], [-6.91, -1.23, 30.61], [-1.16, 1.75, 41.01], [-15.58, -0.63, 39.02], [-1.16, 3.34, 36.88], [-15.6, -2.24, 34.72], [-1.13, 1.78, 32.49], [-15.28, -1.21, 30.61], [-13.53, 3.34, 41.01], [-11.46, -2.22, 39.02], [-13.53, -1.42, 36.88], [-11.37, 2.31, 34.76], [-13.42, 3.43, 32.61], [-11.2, 3.66, 30.6], [-9.4, 1.75, 41.01], [-7.34, 2.54, 39.02], [-9.4, 3.34, 36.88], [-7.39, 0.95, 34.82], [-9.24, 1.87, 32.48], [-6.77, 1.91, 30.53], [-5.28, 0.16, 41.01], [-3.22, 0.95, 39.02], [-5.28, 1.76, 36.88], [-3.15, 5.52, 34.84], [-5.26, 0.16, 32.91], [-3.67, 1.67, 30.51], [-1.16, 4.92, 41.01], [-15.58, 2.54, 39.02], [-1.16, 0.17, 36.88], [-15.62, 0.94, 34.72], [-1.32, 5.0, 32.55], [-15.39, 1.94, 30.74], [-5.28, 3.34, 41.01], [-3.22, 4.13, 39.02], [-5.28, 4.93, 36.88], [-3.09, 2.33, 34.8], [-5.19, 3.37, 32.94], [-3.65, 4.81, 30.58]], "largest_force_eV_per_A": 0.045}, "notes_on_the_results": {"warnings": ["The Fermi level has reached r²SCAN's own conduction band, whose carriers hold it back, so the barriers are less sure. The edges are read just behind the relaxed atoms."]}, "run_times": ["structure search with the learned potential PET-MAD and D3 (156 atoms): 322 s on 16 vCPUs (AMD EPYC).", "r²SCAN+rVV10 potentials and edges of a bulk crystal in our DFT code (3 atoms): 4 s on 16 vCPUs (AMD EPYC).", "HSE06 band edges of a bulk crystal in our DFT code (3 atoms): 7 s on 16 vCPUs (Intel Xeon).", "r²SCAN+rVV10 relaxation of a slab in our DFT code, 3 runs (48 to 156 atoms): 83 to 504 s each on 16 vCPUs (AMD EPYC, Intel Xeon).", "r²SCAN+rVV10 single point of a slab in our DFT code (156 atoms): 414 s on 60 vCPUs (Intel Xeon).", "r²SCAN+rVV10 single point of a slab in our DFT code, 2 runs (48 to 108 atoms): 49 to 80 s each on 16 vCPUs (AMD EPYC, Intel Xeon)."]}